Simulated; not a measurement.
{"material": "P-3m1 CaCd₂P₂(10-11) on I-42d MgGeP₂(110)", "family": "junctions of semiconductors and insulators", "design": {"substrate": "MgGeP2", "film": "CaCd2P2", "fit": 1}, "method": "One abrupt interface between two stoichiometric slabs in vacuum, at 0 K, with the film strained to the substrate. Indices are on the axes of each space group's standard setting. Each crystal was relaxed beforehand in r²SCAN+rVV10 in VASP. The learned potential PET-MAD ranked its faces and endings, and with D3 chose the arrangement, and but for magnetic metals and some other magnets set the film's thinning and inner displacements and each slab's far face, which DFT holds as they are. r²SCAN+rVV10 in our DFT code (PAW, 480 eV, dipole correction) relaxed up to 6 Å on each side of the interface, and the same atoms of each slab alone, for up to three pairs of endings. The values are those of the pair with the highest work of separation less the cost of its two cuts, which is the potential's less what the bare slabs gain in DFT. Band edges are those of the unstrained bulk crystals in HSE06, plus any spin–orbit shift from r²SCAN in VASP, lined up by the atoms' potentials in each slab's middle, and followed to the interface along any field there.", "check_against_measurements": {"summary": "The valence offsets were compared with published measurements on 103 pairs, whatever face was measured, and the conduction offsets on 40, many of them derived from measured gaps. They were 0.91 and 0.93 eV off (root mean square). Half of the valence offsets were within 0.38 eV, but 19 missed by over 1 eV, and the worst by 3.9 eV. Sorted afterwards, those with a face that is said to be made neutral by a partly filled plane, or with a warning of a field, did no better than predicting no change, and those with a gap of over 6 eV were about 1.2 eV off. The work and the dipole are unchecked. About a fifth of the library was added after this comparison: most of its magnets, ordered alloys and semimetals, every crystal of over 24 atoms, and those with Pr, Nd or a noble gas.", "properties": {"valence offset": {"bar": "missed, with a mean error in a change of 0.92 eV, against a bar of 0.35 and 1.76 for predicting no change", "least_change_taken_as_resolved": "0.95 eV"}, "conduction offset": {"bar": "missed, with a mean error in a change of 0.70 eV, against a bar of 0.35 and 1.42 for predicting no change", "least_change_taken_as_resolved": "0.95 eV"}}}, "known_limit": "Our DFT code often warns that a k-mesh, which is shifted off Γ, lacks the crystal's symmetry. For 107 bulk crystals with that warning, the HSE06 gaps were within 0.1 eV of VASP's. Its effect on the slabs is untested.", "warnings": ["Nothing tests how far the two crystals would react in time, or whether this interface could be grown. Other faces, endings or oxygen contents can give very different values."], "substrate": {"formula": "MgGeP2", "space_group": "I-42d", "lattice_lengths_A": [5.746, 5.746, 10.588], "face": "(110)", "cells_in_the_ending": 1, "outer_planes_before_relaxing": "MgGeP₂, MgGeP₂ at 2.2 Å", "on_the_relaxed_bare_face": "each element's outermost atom lies at a depth of 0.0 Å for P, 0.7 Å for Mg and 0.8 Å for Ge", "hse06_gap_eV": 2.09, "r2scan_rvv10_gap_without_spin_orbit_coupling_eV": 1.67, "spin_orbit_coupling_included": true, "bare_ionisation_energy_eV": 5.79, "bare_electron_affinity_eV": 3.71}, "film": {"formula": "CaCd2P2", "space_group": "P-3m1", "lattice_lengths_A": [4.277, 4.277, 7.011], "face": "(10-11)", "cells_in_the_ending": 1, "outer_planes_before_relaxing": "Cd, P at 0.7 Å, Ca at 1.0 Å, P at 1.3 Å", "on_the_relaxed_bare_face": "each element's outermost atom lies at a depth of 0.0 Å for Cd, 0.3 Å for P and 0.7 Å for Ca", "note": "The lattice lengths are the unstrained crystal's, and the bare levels the strained film's.", "hse06_gap_eV": 1.62, "r2scan_rvv10_gap_without_spin_orbit_coupling_eV": 1.33, "spin_orbit_coupling_included": true, "bare_ionisation_energy_eV": 4.26, "bare_electron_affinity_eV": 2.64}, "fit": "4 cells of CaCd₂P₂(10-11) on 3 of MgGeP₂(110), with [11-2-3] along [1-10], in 129.1 Å² and 248 atoms; the film is strained by −0.7% and −4.2% in the plane and +1.9% along its normal", "values": {"valence_offset_eV": 0.85, "conduction_offset_eV": 0.39, "work_of_separation_J_per_m2": 0.61, "shortest_distance_across_A": 2.25, "interface_dipole_eV": -0.68, "alignment": "staggered (type II), with the lower conduction edge in MgGeP₂ and the higher valence edge in CaCd₂P₂"}, "standard_errors": {}, "definitions": {"valence_offset_eV": "The film's valence edge less the substrate's.", "conduction_offset_eV": "The film's conduction edge less the substrate's.", "work_of_separation_J_per_m2": "The energy to part the interface into two relaxed slabs, with the film still strained.", "shortest_distance_across_A": "The shortest distance between an atom of the substrate and one of the film.", "interface_dipole_eV": "How far joining raises the film's levels against the substrate's, from where a common vacuum level puts them."}, "search": ["the learned potential PET-MAD, with D3's dispersion, relaxed 32 placings, and has a work of separation of 0.69 J/m² for this one", "MgGeP₂ ends, before relaxing and in one cell of its face, in MgGeP₂, MgGeP₂ at 2.2 Å", "CaCd₂P₂ ends, before relaxing and in one cell of its face, in Cd, P at 0.7 Å, Ca at 1.0 Å, P at 1.3 Å"], "other_endings": [], "bonding": "shortest distance across 2.25 Å (P–P, the film's atom first); contacts within 1.17 times their covalent radii and 0.7 Å of both atoms' shortest: P–P 0.8 per nm² at 2.25 Å, Cd–P 2.3 per nm² at 2.51–2.67 Å, Cd–Ge 0.8 per nm² at 2.55 Å, P–Mg 1.5 per nm² at 2.66–2.72 Å, Ca–P 1.5 per nm² at 2.95–3.15 Å, Cd–Mg 0.8 per nm² at 3.07 Å, Ca–Mg 0.8 per nm² at 3.50 Å", "structure": {"cell_A": [[4.947, 6.446, 0.0], [-15.073, 6.446, 0.0], [0.0, 0.0, 53.76]], "symbols": "P Mg Ge P P Mg Ge P P Mg Ge P P Mg Ge P P Mg Ge P P Mg Ge P P Mg Ge P P Mg Ge P P Mg Ge P P Mg Ge P P Mg Ge P P Mg Ge P P Mg Ge P P Mg Ge P P Mg Ge P P Mg Ge P P Mg Ge P P Mg Ge P P Mg Ge P P Mg Ge P P Mg Ge P P Mg Ge P P Mg Ge P P Mg Ge P P Mg Ge P P Mg Ge P P Mg Ge P Cd P Ca P Cd Cd P Ca P Cd Cd P Ca P Cd Cd P Ca P Cd Cd P Ca P Cd Cd P Ca P Cd Cd P Ca P Cd Cd P Ca P Cd Cd P Ca P Cd Cd P Ca P Cd Cd P Ca P Cd Cd P Ca P Cd Cd P Ca P Cd Cd P Ca P Cd Cd P Ca P Cd Cd P Ca P Cd Cd P Ca P Cd Cd P Ca P Cd Cd P Ca P Cd Cd P Ca P Cd Cd P Ca P Cd Cd P Ca P Cd Cd P Ca P Cd Cd P Ca P Cd Cd P Ca P Cd Cd P Ca P Cd Cd P Ca P Cd Cd P Ca P Cd", "substrate_atoms": 108, "positions_from_the_learned_potential_A": [[-8.51, 3.84, 6.69], [-9.89, 12.67, 7.37], [-5.46, 9.53, 7.49], [-5.83, 7.29, 7.06], [-6.91, 10.55, 8.95], [-9.28, 9.67, 9.0], [-11.71, 6.43, 9.08], [-2.83, 7.17, 9.26], [-6.16, 7.14, 11.01], [-5.93, 9.67, 11.15], [-15.05, 6.44, 11.16], [-8.49, 4.12, 11.23], [-2.7, 7.35, 13.05], [-11.74, 6.45, 13.17], [-9.26, 9.67, 13.17], [-7.05, 10.38, 13.3], [-8.66, 3.93, 15.08], [-10.13, 12.89, 15.21], [-5.93, 9.67, 15.21], [-6.04, 7.35, 15.33], [-6.9, 10.57, 17.11], [-9.26, 9.67, 17.24], [-11.74, 6.45, 17.24], [-2.85, 7.15, 17.36], [-6.2, 7.16, 19.14], [-6.01, 9.7, 19.32], [-15.04, 6.43, 19.25], [-8.57, 4.11, 19.36], [-2.58, 7.36, 21.25], [-11.81, 6.49, 21.5], [-9.23, 9.57, 21.31], [-7.09, 10.44, 21.49], [-8.59, 3.7, 23.3], [-8.24, 6.21, 23.33], [-6.02, 9.72, 23.5], [-6.12, 7.46, 23.18], [-10.23, 10.29, 6.69], [-1.49, 6.23, 7.37], [-12.13, 9.53, 7.49], [-12.5, 7.29, 7.06], [1.49, 4.1, 8.95], [-0.88, 3.23, 9.0], [1.64, 6.43, 9.08], [-9.5, 7.17, 9.26], [-12.83, 7.14, 11.01], [2.47, 3.22, 11.15], [-1.7, 6.44, 11.16], [-10.22, 10.56, 11.23], [-9.37, 7.35, 13.05], [1.61, 6.45, 13.17], [-0.86, 3.22, 13.17], [1.35, 3.93, 13.3], [-10.39, 10.38, 15.08], [-1.73, 6.45, 15.21], [-12.6, 9.67, 15.21], [-12.71, 7.35, 15.33], [1.5, 4.13, 17.11], [-0.86, 3.22, 17.24], [1.61, 6.45, 17.24], [-9.52, 7.15, 17.36], [-12.83, 7.13, 19.18], [-12.55, 9.63, 19.2], [-1.71, 6.43, 19.28], [-10.22, 10.55, 19.42], [-9.41, 7.25, 21.22], [1.61, 6.44, 21.32], [-0.81, 3.27, 21.26], [1.39, 3.91, 21.31], [-10.45, 10.0, 23.27], [-10.06, 12.48, 23.07], [2.31, 3.08, 23.25], [-12.92, 7.21, 23.89], [-1.84, 3.84, 6.69], [-8.16, 6.23, 7.37], [-3.73, 3.09, 7.49], [0.84, 7.29, 7.06], [-5.18, 4.1, 8.95], [-2.6, 9.67, 9.0], [-5.04, 6.43, 9.08], [-1.1, 0.72, 9.26], [0.51, 7.14, 11.01], [-4.21, 3.22, 11.15], [-8.38, 6.44, 11.16], [-1.82, 4.12, 11.23], [-0.98, 0.9, 13.05], [-5.06, 6.45, 13.17], [-2.59, 9.67, 13.17], [-5.32, 3.93, 13.3], [-1.99, 3.93, 15.08], [-8.4, 6.45, 15.21], [-4.2, 3.22, 15.21], [0.64, 7.35, 15.33], [-5.18, 4.13, 17.11], [-2.59, 9.67, 17.24], [-5.06, 6.45, 17.24], [-1.12, 0.71, 17.36], [0.5, 7.15, 19.15], [-4.23, 3.24, 19.26], [-8.43, 6.42, 19.28], [-1.85, 4.11, 19.35], [-0.95, 0.9, 21.18], [-4.96, 6.53, 21.27], [-2.66, 9.67, 21.27], [-5.42, 4.05, 21.38], [-2.13, 4.34, 22.86], [-1.49, 6.94, 23.55], [-4.01, 3.05, 22.81], [0.99, 7.43, 23.56], [0.89, 1.96, 47.07], [-0.43, 4.09, 46.8], [2.23, 5.13, 46.34], [1.14, 7.79, 46.19], [-1.46, 1.64, 45.23], [-0.33, 4.33, 44.2], [2.09, 4.79, 43.39], [1.01, 7.49, 43.06], [-1.25, 2.13, 42.72], [1.17, 2.59, 42.03], [2.24, 5.15, 40.81], [0.89, 7.22, 40.06], [-1.37, 1.84, 39.75], [1.31, 2.91, 39.44], [-0.04, 4.97, 38.7], [1.03, 7.54, 37.47], [-1.5, 1.55, 36.73], [1.18, 2.62, 36.42], [0.1, 5.3, 36.1], [2.51, 5.75, 35.36], [-1.37, 1.87, 34.13], [1.05, 2.32, 33.39], [-0.04, 5.01, 33.08], [2.65, 6.08, 32.77], [-3.65, 1.69, 32.02], [1.19, 2.65, 30.8], [-0.17, 4.76, 30.11], [2.5, 5.81, 29.77], [0.28, 0.43, 29.48], [-1.1, 2.5, 28.76], [-0.04, 5.22, 27.53], [2.45, 5.64, 26.88], [-14.86, 6.62, 26.56], [-0.81, 2.77, 26.28], [1.47, 3.66, 25.57], [-2.87, 3.57, 47.07], [-4.2, 5.7, 46.8], [-1.53, 6.74, 46.34], [-2.63, 9.4, 46.19], [-5.23, 3.25, 45.23], [-4.1, 5.94, 44.2], [-1.68, 6.4, 43.39], [-2.76, 9.1, 43.06], [-5.01, 3.74, 42.72], [-2.59, 4.2, 42.03], [-1.53, 6.76, 40.81], [-2.88, 8.83, 40.06], [-5.14, 3.45, 39.75], [-2.46, 4.52, 39.44], [-3.81, 6.59, 38.7], [-2.74, 9.15, 37.47], [-5.27, 3.16, 36.73], [-2.59, 4.23, 36.42], [-3.67, 6.91, 36.1], [-1.26, 7.36, 35.36], [-5.14, 3.48, 34.13], [-2.72, 3.94, 33.39], [-3.8, 6.62, 33.08], [-1.12, 7.69, 32.77], [-7.42, 3.31, 32.02], [-2.58, 4.26, 30.8], [-3.91, 6.32, 30.09], [-1.27, 7.45, 29.77], [-3.53, 2.05, 29.47], [-4.88, 4.09, 28.62], [-3.69, 6.71, 27.52], [-1.46, 7.06, 26.31], [-3.61, 1.72, 26.34], [-4.75, 4.38, 26.08], [-2.28, 4.64, 25.47], [-6.64, 5.18, 47.07], [-7.96, 7.31, 46.8], [-5.3, 8.35, 46.34], [-6.4, 11.02, 46.19], [-9.0, 4.87, 45.23], [-7.87, 7.55, 44.2], [-5.45, 8.01, 43.39], [-6.53, 10.71, 43.06], [-8.78, 5.36, 42.72], [-6.36, 5.81, 42.03], [-5.29, 8.38, 40.81], [-6.65, 10.44, 40.06], [-8.91, 5.06, 39.75], [-6.22, 6.13, 39.44], [-7.58, 8.2, 38.7], [-6.51, 10.76, 37.47], [-9.04, 4.77, 36.73], [-6.36, 5.84, 36.42], [-7.44, 8.52, 36.1], [-5.02, 8.97, 35.36], [-8.9, 5.1, 34.13], [-6.49, 5.55, 33.39], [-7.57, 8.23, 33.08], [-4.89, 9.3, 32.77], [-11.19, 4.92, 32.02], [-6.35, 5.87, 30.8], [-7.7, 7.93, 30.11], [-5.0, 9.01, 29.74], [-7.28, 3.7, 29.43], [-8.64, 5.73, 28.6], [-7.49, 8.35, 27.52], [-5.06, 8.77, 26.89], [-7.49, 3.39, 26.11], [-8.47, 6.26, 26.05], [-5.82, 6.63, 25.47], [-10.41, 6.8, 47.07], [-11.73, 8.92, 46.8], [-9.07, 9.97, 46.34], [-10.17, 12.63, 46.19], [-12.76, 6.48, 45.23], [-11.64, 9.16, 44.2], [-9.21, 9.62, 43.39], [-10.3, 12.32, 43.06], [-12.55, 6.97, 42.72], [-10.13, 7.42, 42.03], [-9.06, 9.99, 40.81], [-10.41, 12.05, 40.06], [-12.68, 6.68, 39.75], [-9.99, 7.75, 39.44], [-11.35, 9.81, 38.7], [-10.28, 12.38, 37.47], [-12.81, 6.38, 36.73], [-10.12, 7.45, 36.42], [-11.21, 10.13, 36.1], [-8.79, 10.59, 35.36], [-12.67, 6.71, 34.13], [-10.26, 7.16, 33.39], [-11.34, 9.84, 33.08], [-8.65, 10.91, 32.77], [-14.96, 6.53, 32.02], [-10.12, 7.48, 30.8], [-11.49, 9.5, 30.02], [-8.74, 10.61, 29.76], [-11.02, 5.28, 29.44], [-12.39, 7.28, 28.68], [-11.22, 10.1, 27.54], [-8.83, 10.44, 26.84], [-11.12, 4.85, 26.22], [-12.1, 7.64, 25.92], [-9.68, 8.51, 25.29]], "relaxed_positions_A": [[-8.51, 3.84, 6.69], [-9.89, 12.67, 7.37], [-5.46, 9.53, 7.49], [-5.83, 7.29, 7.06], [-6.91, 10.55, 8.95], [-9.28, 9.67, 9.0], [-11.71, 6.43, 9.08], [-2.83, 7.17, 9.26], [-6.16, 7.14, 11.01], [-5.93, 9.67, 11.15], [-15.05, 6.44, 11.16], [-8.49, 4.12, 11.23], [-2.7, 7.35, 13.05], [-11.74, 6.45, 13.17], [-9.26, 9.67, 13.17], [-7.05, 10.38, 13.3], [-8.66, 3.93, 15.08], [-10.13, 12.89, 15.21], [-5.93, 9.67, 15.21], [-6.04, 7.35, 15.33], [-6.9, 10.57, 17.11], [-9.26, 9.67, 17.24], [-11.74, 6.45, 17.24], [-2.85, 7.15, 17.36], [-6.2, 7.16, 19.15], [-5.99, 9.69, 19.28], [-15.06, 6.43, 19.26], [-8.57, 4.11, 19.36], [-2.55, 7.34, 21.26], [-11.86, 6.54, 21.55], [-9.31, 9.58, 21.34], [-7.11, 10.44, 21.48], [-8.57, 3.66, 23.3], [-8.41, 6.23, 23.36], [-5.74, 9.28, 22.87], [-6.09, 7.16, 23.23], [-10.23, 10.29, 6.69], [-1.49, 6.23, 7.37], [-12.13, 9.53, 7.49], [-12.5, 7.29, 7.06], [1.49, 4.1, 8.95], [-0.88, 3.23, 9.0], [1.64, 6.43, 9.08], [-9.5, 7.17, 9.26], [-12.83, 7.14, 11.01], [2.47, 3.22, 11.15], [-1.7, 6.44, 11.16], [-10.22, 10.56, 11.23], [-9.37, 7.35, 13.05], [1.61, 6.45, 13.17], [-0.86, 3.22, 13.17], [1.35, 3.93, 13.3], [-10.39, 10.38, 15.08], [-1.73, 6.45, 15.21], [-12.6, 9.67, 15.21], [-12.71, 7.35, 15.33], [1.5, 4.13, 17.11], [-0.86, 3.22, 17.24], [1.61, 6.45, 17.24], [-9.52, 7.15, 17.36], [-12.84, 7.1, 19.2], [-12.57, 9.61, 19.21], [-1.71, 6.42, 19.27], [-10.22, 10.54, 19.41], [-9.45, 7.27, 21.23], [1.58, 6.45, 21.3], [-0.82, 3.26, 21.27], [1.37, 3.92, 21.29], [-10.5, 10.06, 23.28], [-10.26, 12.6, 23.22], [2.24, 3.13, 23.29], [-12.98, 7.22, 23.85], [-1.84, 3.84, 6.69], [-8.16, 6.23, 7.37], [-3.73, 3.09, 7.49], [0.84, 7.29, 7.06], [-5.18, 4.1, 8.95], [-2.6, 9.67, 9.0], [-5.04, 6.43, 9.08], [-1.1, 0.72, 9.26], [0.51, 7.14, 11.01], [-4.21, 3.22, 11.15], [-8.38, 6.44, 11.16], [-1.82, 4.12, 11.23], [-0.98, 0.9, 13.05], [-5.06, 6.45, 13.17], [-2.59, 9.67, 13.17], [-5.32, 3.93, 13.3], [-1.99, 3.93, 15.08], [-8.4, 6.45, 15.21], [-4.2, 3.22, 15.21], [0.64, 7.35, 15.33], [-5.18, 4.13, 17.11], [-2.59, 9.67, 17.24], [-5.06, 6.45, 17.24], [-1.12, 0.71, 17.36], [0.49, 7.16, 19.14], [-4.21, 3.23, 19.27], [-8.44, 6.42, 19.29], [-1.85, 4.1, 19.35], [-0.97, 0.89, 21.17], [-4.89, 6.43, 21.18], [-2.62, 9.64, 21.23], [-5.39, 3.99, 21.42], [-2.12, 4.33, 22.88], [-1.44, 6.87, 23.57], [-3.99, 3.02, 22.91], [1.05, 7.38, 23.6], [0.9, 2.03, 47.13], [-0.42, 4.16, 46.86], [2.24, 5.2, 46.4], [1.15, 7.86, 46.25], [-1.45, 1.71, 45.29], [-0.32, 4.4, 44.26], [2.1, 4.86, 43.45], [1.02, 7.56, 43.12], [-1.24, 2.2, 42.78], [1.18, 2.66, 42.09], [2.25, 5.22, 40.87], [0.9, 7.29, 40.13], [-1.36, 1.91, 39.81], [1.32, 2.98, 39.5], [-0.03, 5.04, 38.76], [1.04, 7.61, 37.53], [-1.49, 1.62, 36.79], [1.19, 2.69, 36.48], [0.11, 5.37, 36.16], [2.52, 5.82, 35.42], [-1.36, 1.94, 34.19], [1.06, 2.39, 33.45], [-0.03, 5.08, 33.14], [2.66, 6.15, 32.83], [-3.64, 1.76, 32.08], [1.19, 2.72, 30.86], [-0.16, 4.82, 30.14], [2.5, 5.88, 29.82], [0.28, 0.49, 29.54], [-1.1, 2.56, 28.8], [-0.04, 5.25, 27.56], [2.46, 5.65, 26.89], [-14.87, 6.66, 26.67], [-0.85, 2.77, 26.29], [1.47, 3.61, 25.68], [-2.86, 3.64, 47.13], [-4.19, 5.77, 46.86], [-1.52, 6.81, 46.4], [-2.62, 9.47, 46.25], [-5.22, 3.32, 45.29], [-4.09, 6.01, 44.26], [-1.67, 6.47, 43.45], [-2.75, 9.17, 43.12], [-5.01, 3.81, 42.78], [-2.58, 4.27, 42.09], [-1.52, 6.83, 40.87], [-2.87, 8.9, 40.13], [-5.13, 3.52, 39.81], [-2.45, 4.59, 39.5], [-3.8, 6.66, 38.76], [-2.73, 9.22, 37.53], [-5.26, 3.23, 36.79], [-2.58, 4.3, 36.48], [-3.66, 6.98, 36.16], [-1.25, 7.43, 35.42], [-5.13, 3.55, 34.19], [-2.71, 4.01, 33.45], [-3.79, 6.69, 33.14], [-1.11, 7.76, 32.83], [-7.41, 3.38, 32.08], [-2.57, 4.33, 30.86], [-3.91, 6.38, 30.09], [-1.24, 7.5, 29.89], [-3.53, 2.1, 29.52], [-4.85, 4.15, 28.64], [-3.64, 6.81, 27.56], [-1.45, 7.07, 26.28], [-3.61, 1.72, 26.42], [-4.78, 4.34, 26.05], [-2.3, 4.66, 25.52], [-6.63, 5.25, 47.13], [-7.96, 7.38, 46.86], [-5.29, 8.42, 46.4], [-6.39, 11.09, 46.25], [-8.99, 4.94, 45.29], [-7.86, 7.62, 44.26], [-5.44, 8.08, 43.45], [-6.52, 10.78, 43.12], [-8.77, 5.43, 42.78], [-6.35, 5.88, 42.09], [-5.28, 8.45, 40.87], [-6.64, 10.51, 40.13], [-8.9, 5.13, 39.81], [-6.21, 6.2, 39.5], [-7.57, 8.27, 38.76], [-6.5, 10.83, 37.53], [-9.03, 4.84, 36.79], [-6.35, 5.91, 36.48], [-7.43, 8.59, 36.16], [-5.02, 9.04, 35.42], [-8.89, 5.17, 34.19], [-6.48, 5.62, 33.45], [-7.56, 8.3, 33.14], [-4.88, 9.37, 32.83], [-11.18, 4.99, 32.08], [-6.34, 5.94, 30.86], [-7.69, 7.99, 30.13], [-4.99, 9.07, 29.77], [-7.27, 3.73, 29.45], [-8.59, 5.8, 28.67], [-7.53, 8.4, 27.55], [-5.11, 8.82, 26.86], [-7.49, 3.39, 26.25], [-8.51, 6.28, 26.02], [-5.86, 6.6, 25.66], [-10.4, 6.87, 47.13], [-11.72, 8.99, 46.86], [-9.06, 10.04, 46.4], [-10.16, 12.7, 46.25], [-12.75, 6.55, 45.29], [-11.63, 9.23, 44.26], [-9.21, 9.69, 43.45], [-10.29, 12.39, 43.12], [-12.54, 7.04, 42.78], [-10.12, 7.49, 42.09], [-9.05, 10.06, 40.87], [-10.4, 12.12, 40.13], [-12.67, 6.75, 39.81], [-9.98, 7.82, 39.5], [-11.34, 9.88, 38.76], [-10.27, 12.45, 37.53], [-12.8, 6.45, 36.79], [-10.12, 7.52, 36.48], [-11.2, 10.2, 36.16], [-8.78, 10.66, 35.42], [-12.66, 6.78, 34.19], [-10.25, 7.23, 33.45], [-11.33, 9.91, 33.14], [-8.65, 10.98, 32.83], [-14.95, 6.6, 32.08], [-10.11, 7.55, 30.86], [-11.47, 9.57, 30.08], [-8.74, 10.68, 29.81], [-11.01, 5.35, 29.47], [-12.39, 7.39, 28.77], [-11.21, 10.14, 27.6], [-8.84, 10.48, 26.84], [-11.14, 4.97, 26.53], [-12.16, 7.62, 25.9], [-9.77, 8.56, 25.31]], "largest_force_eV_per_A": 0.025}, "run_times": ["structure search with the learned potential PET-MAD and D3 (248 atoms): 416 s on 16 vCPUs (AMD EPYC).", "r²SCAN+rVV10 potentials and edges of a bulk crystal in our DFT code, 2 runs (5 to 8 atoms): 5 to 6 s each on 16 vCPUs (AMD EPYC).", "HSE06 band edges of a bulk crystal in our DFT code, 2 runs (5 to 8 atoms): 10 s each on 16 vCPUs (AMD EPYC).", "r²SCAN+rVV10 relaxation of a slab in our DFT code, 3 runs (108 to 248 atoms): 109 to 1,444 s each on 16 vCPUs (Intel Xeon).", "r²SCAN+rVV10 single point of a slab in our DFT code (248 atoms): 444 s on 60 vCPUs (Intel Xeon).", "r²SCAN+rVV10 single point of a slab in our DFT code, 2 runs (108 to 140 atoms): 61 to 570 s each on 16 vCPUs (AMD EPYC, Intel Xeon)."]}